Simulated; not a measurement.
{"series": "Ordered monolayers: R = octadecyl; bare Au(111); 4.58 molecules per nm²", "what_changes": "the head", "about": "These values are gathered from the members' own records, and the series may have further members that aren't given here. A pair of members is compared in the methods that have both. The methods disagree on it if two put it in opposite orders, each by more than any stated margin, and it's otherwise too close to tell if one is within that margin. Signs are counted likewise. A percentage is null where the mean size is within the margin. Agreement between methods doesn't show that they're right.", "quantities": [{"quantity": "the energy of the equation, per molecule, in eV", "methods_and_checks": ["Plane-wave PAW DFT in VASP 6.6.1, at 0 K with no vibrations. rev-vdW-DF2 relaxed the structures, and r²SCAN+rVV10, optB88-vdW and BEEF-vdW are single points on those. These calculations missed our marks against measured monolayers, as their changes of work function are off by 69 to 87%, mostly too negative, and their energies are unchecked. A second, harder search of 55 random layers found a packing over 0.1 eV lower for 3 of them, by up to 0.3 eV (16%). It moved their changes of work function, which depend strongly on the packing, by about 0.14 eV (12%) on average, and by up to 1.6 eV."], "members": [{"member": "R–COOH → RCOO* + ½ H₂", "rev-vdW-DF2": -1.2, "r²SCAN+rVV10": -1.28, "optB88-vdW": -1.9, "BEEF-vdW": -0.64}, {"member": "R–C≡CH → RCC* + ½ H₂", "rev-vdW-DF2": -1.29, "r²SCAN+rVV10": -1.38, "optB88-vdW": -1.84, "BEEF-vdW": -0.45}, {"member": "R–NH₂ → RNH₂*", "rev-vdW-DF2": -1.89, "r²SCAN+rVV10": -2.01, "optB88-vdW": -2.56, "BEEF-vdW": -1.17}, {"member": "R–OH → RO* + ½ H₂", "rev-vdW-DF2": -0.65, "r²SCAN+rVV10": -0.71, "optB88-vdW": -1.32, "BEEF-vdW": 0.04}, {"member": "R–PO(OH)₂ → RPO₃* + H₂", "rev-vdW-DF2": -0.18, "r²SCAN+rVV10": -0.26, "optB88-vdW": -0.9, "BEEF-vdW": 0.68}, {"member": "R–PO(OH)₂ → RPO₃H* + ½ H₂", "rev-vdW-DF2": -1.89, "r²SCAN+rVV10": -2.09, "optB88-vdW": -2.65, "BEEF-vdW": -1.07}, {"member": "R–SH → RS* + ½ H₂", "rev-vdW-DF2": -2.03, "r²SCAN+rVV10": -2.11, "optB88-vdW": -2.63, "BEEF-vdW": -1.28}, {"member": "R–SO₃H → RSO₃* + ½ H₂", "rev-vdW-DF2": -1.59, "r²SCAN+rVV10": -1.81, "optB88-vdW": -2.34, "BEEF-vdW": -0.9}], "agreement": {"margin": 0.1, "all methods": {"on_each_member's_sign": {"agree": 6, "disagree": 1, "too_close_to_tell": 1}, "on_each_pair's_order": {"agree": 24, "disagree": 0, "too_close_to_tell": 4}}, "r²SCAN+rVV10 against rev-vdW-DF2": {"on_each_member's_sign": {"agree": 8, "disagree": 0}, "on_each_pair's_order": {"agree": 24, "disagree": 0, "too_close_to_tell": 4}, "mean_difference": -0.116, "mean_absolute_difference_as_percent_of_the_mean_size": 8.7, "mean_absolute_difference_in_changes_between_members_as_percent_of_their_mean_size": 8.6}, "optB88-vdW against rev-vdW-DF2": {"on_each_member's_sign": {"agree": 8, "disagree": 0}, "on_each_pair's_order": {"agree": 24, "disagree": 0, "too_close_to_tell": 4}, "mean_difference": -0.677, "mean_absolute_difference_as_percent_of_the_mean_size": 50.6, "mean_absolute_difference_in_changes_between_members_as_percent_of_their_mean_size": 11.2}, "BEEF-vdW against rev-vdW-DF2": {"on_each_member's_sign": {"agree": 6, "disagree": 1, "too_close_to_tell": 1}, "on_each_pair's_order": {"agree": 26, "disagree": 0, "too_close_to_tell": 2}, "mean_difference": 0.741, "mean_absolute_difference_as_percent_of_the_mean_size": 55.3, "mean_absolute_difference_in_changes_between_members_as_percent_of_their_mean_size": 15.2}}}, {"quantity": "the change of work function, in eV", "methods_and_checks": ["Plane-wave PAW DFT in VASP 6.6.1, at 0 K with no vibrations. rev-vdW-DF2 relaxed the structures, and r²SCAN+rVV10, optB88-vdW and BEEF-vdW are single points on those. These calculations missed our marks against measured monolayers, as their changes of work function are off by 69 to 87%, mostly too negative, and their energies are unchecked. A second, harder search of 55 random layers found a packing over 0.1 eV lower for 3 of them, by up to 0.3 eV (16%). It moved their changes of work function, which depend strongly on the packing, by about 0.14 eV (12%) on average, and by up to 1.6 eV."], "members": [{"member": "R–COOH → RCOO* + ½ H₂", "rev-vdW-DF2": -0.88, "r²SCAN+rVV10": -0.74, "optB88-vdW": -0.83, "BEEF-vdW": -0.6}, {"member": "R–C≡CH → RCC* + ½ H₂", "rev-vdW-DF2": -2.19, "r²SCAN+rVV10": -2.16, "optB88-vdW": -2.15, "BEEF-vdW": -2.0}, {"member": "R–NH₂ → RNH₂*", "rev-vdW-DF2": -2.65, "r²SCAN+rVV10": -2.62, "optB88-vdW": -2.64, "BEEF-vdW": -2.54}, {"member": "R–OH → RO* + ½ H₂", "rev-vdW-DF2": -0.93, "r²SCAN+rVV10": -0.79, "optB88-vdW": -0.94, "BEEF-vdW": -0.7}, {"member": "R–PO(OH)₂ → RPO₃* + H₂", "rev-vdW-DF2": -0.06, "r²SCAN+rVV10": 0.28, "optB88-vdW": 0.03, "BEEF-vdW": 0.28}, {"member": "R–PO(OH)₂ → RPO₃H* + ½ H₂", "rev-vdW-DF2": -1.15, "r²SCAN+rVV10": -0.99, "optB88-vdW": -1.1, "BEEF-vdW": -0.9}, {"member": "R–SH → RS* + ½ H₂", "rev-vdW-DF2": -1.44, "r²SCAN+rVV10": -1.34, "optB88-vdW": -1.45, "BEEF-vdW": -1.21}, {"member": "R–SO₃H → RSO₃* + ½ H₂", "rev-vdW-DF2": -1.43, "r²SCAN+rVV10": -1.3, "optB88-vdW": -1.39, "BEEF-vdW": -1.16}], "agreement": {"margin": 0.3, "all methods": {"on_each_member's_sign": {"agree": 7, "disagree": 0, "too_close_to_tell": 1}, "on_each_pair's_order": {"agree": 22, "disagree": 0, "too_close_to_tell": 6}}, "r²SCAN+rVV10 against rev-vdW-DF2": {"on_each_member's_sign": {"agree": 7, "disagree": 0, "too_close_to_tell": 1}, "on_each_pair's_order": {"agree": 22, "disagree": 0, "too_close_to_tell": 6}, "mean_difference": 0.134, "mean_absolute_difference_as_percent_of_the_mean_size": 10.0, "mean_absolute_difference_in_changes_between_members_as_percent_of_their_mean_size": 11.1}, "optB88-vdW against rev-vdW-DF2": {"on_each_member's_sign": {"agree": 7, "disagree": 0, "too_close_to_tell": 1}, "on_each_pair's_order": {"agree": 22, "disagree": 0, "too_close_to_tell": 6}, "mean_difference": 0.0325, "mean_absolute_difference_as_percent_of_the_mean_size": 2.8, "mean_absolute_difference_in_changes_between_members_as_percent_of_their_mean_size": 4.2}, "BEEF-vdW against rev-vdW-DF2": {"on_each_member's_sign": {"agree": 7, "disagree": 0, "too_close_to_tell": 1}, "on_each_pair's_order": {"agree": 22, "disagree": 0, "too_close_to_tell": 6}, "mean_difference": 0.237, "mean_absolute_difference_as_percent_of_the_mean_size": 17.7, "mean_absolute_difference_in_changes_between_members_as_percent_of_their_mean_size": 8.3}}}]}